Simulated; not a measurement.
{"formula": "Ca2Ru2O7", "space_group": "Ima2", "property": "altermagnetism and spin splitting", "method": {"name": "r²SCAN", "program": "dft", "known_error": "Its classing of a given order agreed with a second analysis for all 137 antiferromagnets in our tests, so it is as sure as the calculated order and structure."}, "notes": ["The remaining notes are on the crystal's structure and ground state.", "r²SCAN can choose the wrong magnetic order, or give one to a crystal that really has none."], "caution": "The crystal's structure or ground state is in some doubt; see the notes after the results.", "values": {"is_altermagnet": false, "largest_spin_moment_within_a_sphere_μB": 1.49, "best_other_order_less_best_altermagnet_meV_per_magnetic_atom": -4.8}, "structure": {"cell": {"a": 10.087, "b": 7.385, "c": 7.158}, "sites": [["Ca", "4a", 0, 0, 0], ["Ca", "4b", 0.25, 0.2316, 0.2523], ["Ru", "4a", 0, 0, 0.5037], ["Ru", "4b", 0.25, 0.7497, 0.7536], ["O", "4b", 0.25, 0.6631, 0.5013], ["O", "8c", 0.0949, 0.229, 0.5], ["O", "8c", 0.1173, 0.57, 0.2031], ["O", "8c", 0.1186, 0.5609, 0.7931]], "relaxed_in": "r²SCAN", "starting_structure": "a guess, made by putting other elements into another crystal's structure, and relaxing or resizing it with learned potentials"}, "ground_state": {"method": "r²SCAN", "program": "dft", "energy_above_hull_meV_per_atom": 0, "magnetic_order": "antiferromagnetic"}, "notes_on_the_results": {"notes": ["In the calculated order, spins are opposed in all of the Ru2–Ru2 pairs at 3.58 Å and in half of the Ru1–Ru2 pairs at 3.60 Å. An element's sites are numbered as they come in the structure. The real crystal's pattern can be another.", "It isn't an altermagnet, since a translation takes one spin's atoms to the other's, which makes the two spins' bands the same at every k-point. Of the orders that were searched, the best altermagnet lies 4.8 meV per Ru higher. That compares the best order of each sort on the structure and k-points of the search's rougher runs, and so leaves out what each gains by relaxing.", "The remaining notes are on the crystal's structure and ground state.", "The crystal's relaxation began in space group Imma with 22 atoms in the primitive cell, and didn't keep that symmetry.", "Without a U, the gap in r²SCAN of a compound with moments on an open d shell can be several times too narrow.", "The ground state leaves out spin–orbit coupling, which is strong on Ru, and can change or remove the moments, and with them the order and any gap."]}}